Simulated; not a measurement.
{"material": "perovskite BaTiO₃ with 4 Zr for Ti in 8 formula units, with its cations in a quasi-random order, stress-free", "wanted": "its energy against competing phases", "series": ["perovskite ATiO₃ with 4 Zr for Ti in 8 formula units, with its cations in a quasi-random order, stress-free: A changes", "perovskite BaTiO₃ with n times 1 Zr for Ti, with its cations in a quasi-random order, stress-free: the share changes", "perovskite BaTiO₃ with 4 M for Ti in 8 formula units, with its cations in a quasi-random order, stress-free: M changes"], "method": "Plane-wave PAW DFT in VASP 6.6.1 (a patched build, r10), at 0 K and without spin, in a neutral periodic cell, Ba₈Ti₄Zr₄O₂₄. It has a cutoff of 600 eV, mostly the GW potentials, a correction for Pulay stress, and 8 k-points, moved a quarter of a step off Γ. Its cations' order is the one in that cell whose pair correlations are nearest to a random alloy's. The learned potential PET-MAD searched for distortions from 34 shaken starts, and PBEsol relaxed its lowest minimum. As the cell repeats, its added Zr atoms form an endless network of sites under 4 Å apart. Each functional relaxed the atoms and the lattice itself, and went on downhill wherever a vibration at Γ was unstable, alone or with a strain, whose stiffness was taken from the learned potential. So only distortions with this cell's period were tried. Each other phase has its own search and relaxations, in a cell and on a k-mesh of its own. HSE06's energies are for the r²SCAN+rVV10 structures, as PBEsol's on a fine k-mesh plus the hybrid's change from it on a coarse one.", "definitions": "A formula unit is that of the undoped host, BaTiO₃, with its share of any added or missing atoms. Energies have no zero-point or thermal part, and no surfaces. A cell's framework is the bonds of the cations on Ti's sites, up to 1.3 times each one's mean length. The cell counts as its phase while it keeps most of the ideal framework's bonds, gains few others, and keeps roughly its shape, so it may be tilted, distorted, or rebuilt around a dopant. Coordinations are Hoppe's effective ones. Other compounds of these elements, which weren't tried, may lie lower.", "known_errors": ["These energies have no check against measurements for such oxides.", "In four cases, finer k-meshes moved these energies by up to 1.5 meV per formula unit (6% of that difference), and HSE06's by up to 4 meV (1% of that one).", "A doped cell is one arrangement, and not an average over them. So the arrangement, and the cell's shape, can decide the sign of a change, and of a trend with the share.", "The learned potential slightly favours polar forms. Of the first 135 cells that were searched again from another seed, two ended lower, by 1 and 4 meV per formula unit. "], "a_formula_unit_could_split_into": {"perovskite BaTiO₃": 0.5, "perovskite BaZrO₃": 0.5}, "its energy over the compounds into which it could split, in meV per formula unit": {"r²SCAN+rVV10": 34.8, "PBEsol": 39.4, "LDA": 51.1, "HSE06": 27.4, "methods_agree_on_the_sign": "yes"}, "each_phase_in_r²SCAN+rVV10": {"perovskite": {"space_group": "Cc", "a_b_c_A": [4.108, 4.108, 4.103], "volume_per_formula_unit_A3": 69.22, "mean_bond_A_and_coordination": {"Ba": [2.9, 11.9], "Ti": [1.944, 4.9], "Zr": [2.086, 5.9]}, "framework's_bonds": {"ideal": 48, "lost": 0, "new": 0}, "largest_shift_from_an_ideal_site_A": 0.18, "HSE06_gap_eV": 4.16}, "perovskite BaTiO₃": {"space_group": "R3m", "a_b_c_A": [4.005, 4.005, 4.007], "volume_per_formula_unit_A3": 64.27, "mean_bond_A_and_coordination": {"Ba": [2.829, 11.9], "Ti": [1.952, 5.1]}, "framework's_bonds": {"ideal": 24, "lost": 0, "new": 0}, "largest_shift_from_an_ideal_site_A": 0.19, "HSE06_gap_eV": 3.87}, "perovskite BaZrO₃": {"space_group": "I4/mcm", "a_b_c_A": [4.192, 4.197, 4.192], "volume_per_formula_unit_A3": 73.77, "mean_bond_A_and_coordination": {"Ba": [2.96, 11.9], "Zr": [2.098, 6.0]}, "framework's_bonds": {"ideal": 24, "lost": 0, "new": 0}, "largest_shift_from_an_ideal_site_A": 0.1, "HSE06_gap_eV": 4.75}}, "run_times": ["a search with the learned potential PET-MAD, 3 runs (20 to 40 atoms): 70 to 144 s each on 16 vCPUs (AMD EPYC, Intel Xeon).", "PBEsol relaxation in VASP, 2 runs (40 atoms): 377 to 461 s each on 32 vCPUs (AMD EPYC).", "PBEsol forces on displaced atoms in VASP, 7 runs (40 atoms): 1,826 to 6,466 s each on 32 vCPUs (AMD EPYC, Intel Xeon).", "r²SCAN+rVV10 relaxation in VASP, 2 runs (40 atoms): 1,609 to 1,986 s each on 32 vCPUs (AMD EPYC).", "PBEsol permittivity and Born charges by perturbation theory in VASP, 2 runs (40 atoms): 1,394 to 2,882 s each on 32 vCPUs (AMD EPYC, Intel Xeon).", "r²SCAN+rVV10 forces on displaced atoms in VASP, 5 runs (40 atoms): 1,036 to 1,687 s each on 32 vCPUs (AMD EPYC).", "r²SCAN+rVV10 relaxation under constant forces in VASP, 3 runs (40 atoms): 1,017 to 1,394 s each on 32 vCPUs (AMD EPYC).", "r²SCAN+rVV10 levels on a fine mesh in VASP (40 atoms): 700 s on 32 vCPUs (Intel Xeon).", "PBEsol relaxation under constant forces in VASP, 2 runs (40 atoms): 652 to 694 s each on 32 vCPUs (AMD EPYC).", "PBEsol levels on a fine mesh in VASP, 2 runs (40 atoms): 638 to 654 s each on 32 vCPUs (AMD EPYC, Intel Xeon).", "LDA relaxation in VASP (40 atoms): 461 s on 32 vCPUs (AMD EPYC).", "LDA forces on displaced atoms in VASP, 3 runs (40 atoms): 292 to 878 s each on 32 vCPUs (AMD EPYC, Intel Xeon).", "LDA permittivity and Born charges by perturbation theory in VASP (40 atoms): 2,257 s on 32 vCPUs (AMD EPYC).", "LDA relaxation under constant forces in VASP, 2 runs (40 atoms): 500 to 554 s each on 32 vCPUs (AMD EPYC, Intel Xeon).", "LDA levels on a fine mesh in VASP (40 atoms): 733 s on 32 vCPUs (AMD EPYC).", "HSE06 single point in VASP, 3 runs (20 to 40 atoms): 317 to 1,660 s each on 32 vCPUs (AMD EPYC).", "dielectric-dependent hybrid single point in VASP (40 atoms): 796 s on 32 vCPUs (AMD EPYC).", "PBEsol relaxation in VASP, 8 runs (20 atoms): 161 to 1,376 s each on 16 vCPUs (AMD EPYC, Intel Xeon).", "PBEsol forces on displaced atoms in VASP, 3 runs (20 atoms): 767 to 1,087 s each on 16 vCPUs (AMD EPYC).", "r²SCAN+rVV10 relaxation in VASP, 3 runs (20 atoms): 628 to 1,271 s each on 16 vCPUs (AMD EPYC, Intel Xeon).", "PBEsol permittivity and Born charges by perturbation theory in VASP, 2 runs (20 atoms): 784 to 1,120 s each on 16 vCPUs (AMD EPYC, Intel Xeon).", "r²SCAN+rVV10 forces on displaced atoms in VASP, 4 runs (20 atoms): 716 to 1,099 s each on 16 vCPUs (AMD EPYC).", "LDA relaxation in VASP, 2 runs (20 atoms): 174 to 296 s each on 16 vCPUs (AMD EPYC, Intel Xeon).", "LDA forces on displaced atoms in VASP, 2 runs (20 atoms): 508 to 547 s each on 16 vCPUs (AMD EPYC).", "PBEsol levels on a fine mesh in VASP, 2 runs (20 atoms): 147 to 291 s each on 16 vCPUs (AMD EPYC, Intel Xeon)."]}